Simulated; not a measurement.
{"series": "NH₂ replaced by X (5.7 per nm², or 1/2 for each (1×1) cell of the unreconstructed face), on GaN(0001), with NH₂ on three in four of the top Ga atoms and NH₃ on the rest", "what_changes": "the halogen X", "about": "These values are gathered from the members' own records, and the series may have further members that aren't given here. A pair of members is compared in the methods that have both. The methods disagree on it if two put it in opposite orders, each by more than any stated margin, and it's otherwise too close to tell if one is within that margin. Signs are counted likewise. A percentage is null where the mean size is within the margin. Agreement between methods doesn't show that they're right.", "quantities": [{"quantity": "the mean energy of NH₂(surface) + HX(g) → X(surface) + NH₃(g), in eV", "methods_and_checks": ["r²SCAN+rVV10, on the lowest structures that a search on learned potentials and DFT's relaxations found. A mean or a change counts from the starting surface. RPBE, rev-vdW-DF2 and HSE06 are single points on the r²SCAN+rVV10 structures and lattice, and of those only rev-vdW-DF2 has dispersion. The cell keeps the untreated lattice, so a modified layer can be strained. Energies have no zero-point, thermal or spin–orbit terms, and none is a barrier. These values haven't been checked against measurements."], "members": [{"member": "F", "note": "The added atoms lie on the surface, and break none of its back bonds.", "r²SCAN+rVV10": -1.02, "RPBE": -1.25, "rev-vdW-DF2": -0.97, "HSE06": -1.08}, {"member": "Cl", "note": "The added atoms lie on the surface, and break none of its back bonds.", "r²SCAN+rVV10": -1.0, "RPBE": -0.92, "rev-vdW-DF2": -0.95, "HSE06": -0.98}, {"member": "Br", "note": "Back bonds broken in the cell, besides those of the atoms that were exchanged: 3. Added atoms that lie beneath a neighbour: 0. Atoms other than H, N, O, S and halogens that lie over 1.2 Å from the starting places that they best match: 1 Ga (up to 5.7 Å; 1 lifted by over 1.5 Å, and at most 2.7). New bonds to the starting surface's terminal groups aren't counted, though those can take part. The starting surface had 2 NH₃ more.", "r²SCAN+rVV10": -0.96, "RPBE": -0.91, "rev-vdW-DF2": -0.9, "HSE06": -0.97}], "agreement": {"margin": 0.03, "all methods": {"on_each_member's_sign": {"agree": 3, "disagree": 0}, "on_each_pair's_order": {"agree": 1, "disagree": 0, "too_close_to_tell": 2}}, "RPBE against r²SCAN+rVV10": {"on_each_member's_sign": {"agree": 3, "disagree": 0}, "on_each_pair's_order": {"agree": 1, "disagree": 0, "too_close_to_tell": 2}, "mean_difference": -0.0333, "mean_absolute_difference_as_percent_of_the_mean_size": 12.1, "mean_absolute_difference_in_changes_between_members_as_percent_of_their_mean_size": 516.7}, "rev-vdW-DF2 against r²SCAN+rVV10": {"on_each_member's_sign": {"agree": 3, "disagree": 0}, "on_each_pair's_order": {"agree": 2, "disagree": 0, "too_close_to_tell": 1}, "mean_difference": 0.0533, "mean_absolute_difference_as_percent_of_the_mean_size": 5.4, "mean_absolute_difference_in_changes_between_members_as_percent_of_their_mean_size": 16.7}, "HSE06 against r²SCAN+rVV10": {"on_each_member's_sign": {"agree": 3, "disagree": 0}, "on_each_pair's_order": {"agree": 1, "disagree": 0, "too_close_to_tell": 2}, "mean_difference": -0.0167, "mean_absolute_difference_as_percent_of_the_mean_size": 3.0, "mean_absolute_difference_in_changes_between_members_as_percent_of_their_mean_size": 133.3}}}, {"quantity": "the rise of the vacuum level over the slab's inside, in eV", "methods_and_checks": [{"for": ["F", "Cl"], "about": "r²SCAN+rVV10, on the lowest structures that a search on learned potentials and DFT's relaxations found. A mean or a change counts from the starting surface. RPBE, rev-vdW-DF2 and HSE06 are single points on the r²SCAN+rVV10 structures and lattice, and of those only rev-vdW-DF2 has dispersion. The cell keeps the untreated lattice, so a modified layer can be strained. Energies have no zero-point, thermal or spin–orbit terms, and none is a barrier. These values haven't been checked against measurements."}, {"for": ["Br"], "about": "r²SCAN+rVV10, on the lowest structures that a search on learned potentials and DFT's relaxations found. A mean or a change counts from the starting surface. RPBE, rev-vdW-DF2 and HSE06 are single points on the r²SCAN+rVV10 structures and lattice, and of those only rev-vdW-DF2 has dispersion. The cell keeps the untreated lattice, so a modified layer can be strained. Energies have no zero-point, thermal or spin–orbit terms, and none is a barrier. These values haven't been checked against measurements. A rebuilt layer's shift of levels depends on the structure that its search ended in, which all the methods share. In 76 such layers a second search moved it by a mean 22% (0.24 eV) in r²SCAN+rVV10, and by up to 2 eV, with a change of sign. It moved 78 plain overlayers' shifts by a mean 4%, and seven of those by 0.05 to 0.5 eV."}], "members": [{"member": "F", "r²SCAN+rVV10": 1.03, "RPBE": 0.99, "rev-vdW-DF2": 0.98, "HSE06": 1.09}, {"member": "Cl", "r²SCAN+rVV10": 1.33, "RPBE": 1.28, "rev-vdW-DF2": 1.26, "HSE06": 1.35}, {"member": "Br", "r²SCAN+rVV10": 1.8, "RPBE": 1.74, "rev-vdW-DF2": 1.7, "HSE06": 1.81}], "agreement": {"margin": 0.03, "all methods": {"on_each_member's_sign": {"agree": 3, "disagree": 0}, "on_each_pair's_order": {"agree": 3, "disagree": 0}}, "RPBE against r²SCAN+rVV10": {"on_each_member's_sign": {"agree": 3, "disagree": 0}, "on_each_pair's_order": {"agree": 3, "disagree": 0}, "mean_difference": -0.05, "mean_absolute_difference_as_percent_of_the_mean_size": 3.6, "mean_absolute_difference_in_changes_between_members_as_percent_of_their_mean_size": 2.6}, "rev-vdW-DF2 against r²SCAN+rVV10": {"on_each_member's_sign": {"agree": 3, "disagree": 0}, "on_each_pair's_order": {"agree": 3, "disagree": 0}, "mean_difference": -0.0733, "mean_absolute_difference_as_percent_of_the_mean_size": 5.3, "mean_absolute_difference_in_changes_between_members_as_percent_of_their_mean_size": 6.5}, "HSE06 against r²SCAN+rVV10": {"on_each_member's_sign": {"agree": 3, "disagree": 0}, "on_each_pair's_order": {"agree": 3, "disagree": 0}, "mean_difference": 0.03, "mean_absolute_difference_as_percent_of_the_mean_size": 2.2, "mean_absolute_difference_in_changes_between_members_as_percent_of_their_mean_size": 6.5}}}, {"quantity": "the energy to take off GaX₃(g), in eV", "methods_and_checks": ["r²SCAN+rVV10. Each value is one local removal from the lowest structure that a search found, with ligands from within 5 Å. What stays behind was only relaxed, so a value is an upper bound, and can jump by several eV between members with the atom that was within reach and how well its hole heals. All the methods share those structures, so their agreement doesn't make such a jump a trend in etching. None has been checked against a measurement. RPBE, rev-vdW-DF2 and HSE06 are single points on the r²SCAN+rVV10 structures and lattice, and of those only rev-vdW-DF2 has dispersion. The cell keeps the untreated lattice, so a modified layer can be strained. Energies have no zero-point, thermal or spin–orbit terms, and none is a barrier."], "members": [{"member": "F", "note": "Bonds cut: 3 Ga–N and 2 Ga–F. It had 1 of its 3 ligands, and took 2 from other atoms.", "r²SCAN+rVV10": 8.25, "RPBE": 6.14, "rev-vdW-DF2": 7.55, "HSE06": 7.3}, {"member": "Cl", "note": "Bonds cut: 4 Ga–N and 3 Ga–Cl. It had none of its 3 ligands, and took 3 from other atoms.", "r²SCAN+rVV10": 6.37, "RPBE": 3.18, "rev-vdW-DF2": 5.74, "HSE06": 5.01}, {"member": "Br", "note": "Bonds cut: 3 Ga–N and 2 Ga–Br. It had 1 of its 3 ligands, and took 2 from other atoms.", "r²SCAN+rVV10": 4.82, "RPBE": 2.01, "rev-vdW-DF2": 4.1, "HSE06": 3.76}], "agreement": {"margin": 0.03, "all methods": {"on_each_member's_sign": {"agree": 3, "disagree": 0}, "on_each_pair's_order": {"agree": 3, "disagree": 0}}, "RPBE against r²SCAN+rVV10": {"on_each_member's_sign": {"agree": 3, "disagree": 0}, "on_each_pair's_order": {"agree": 3, "disagree": 0}, "mean_difference": -2.7, "mean_absolute_difference_as_percent_of_the_mean_size": 41.7, "mean_absolute_difference_in_changes_between_members_as_percent_of_their_mean_size": 31.5}, "rev-vdW-DF2 against r²SCAN+rVV10": {"on_each_member's_sign": {"agree": 3, "disagree": 0}, "on_each_pair's_order": {"agree": 3, "disagree": 0}, "mean_difference": -0.683, "mean_absolute_difference_as_percent_of_the_mean_size": 10.5, "mean_absolute_difference_in_changes_between_members_as_percent_of_their_mean_size": 2.6}, "HSE06 against r²SCAN+rVV10": {"on_each_member's_sign": {"agree": 3, "disagree": 0}, "on_each_pair's_order": {"agree": 3, "disagree": 0}, "mean_difference": -1.12, "mean_absolute_difference_as_percent_of_the_mean_size": 17.3, "mean_absolute_difference_in_changes_between_members_as_percent_of_their_mean_size": 12.0}}}]}